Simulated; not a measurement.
{"subject": "Diffusion of Mo along the Σ3 (111)[1-10] symmetric tilt boundary of Ir (fcc)", "series": ["Solutes and the host's own atoms diffusing along the Σ3 (111)[1-10] symmetric tilt boundary of Ir (fcc), in which the moving element changes", "Diffusion of Mo along grain boundaries of Ir (fcc), in which the boundary changes", "Diffusion of Mo along the Σ3 (111)[1-10] symmetric tilt boundary of metals, in which the host changes"], "method": "Plane-wave PAW r²SCAN, at a cutoff of 570 eV, with no spin–orbit coupling, zero-point energy, tunnelling or entropy. The periodic cell has 144 sites and one defect, 9.4 Å from its images. Its size is fixed, as are the atoms at its second boundary, 13.3 Å away. The perfect crystal's cell has 108 sites, and meshes that are about as dense. A learned potential proposed the defect's forms and the hops between them, some of several atoms at once, within about 4.5 Å of the boundary. An optimiser of ours then relaxed on r²SCAN's forces the forms that might be lowest, and the forms and saddles of the lowest routes, aiming at 0.03 eV/Å, on 6 k-points and with a Gaussian smearing of 0.25 eV. Those runs had no spin. Hops in which atoms pass from site to site in a ring round the cell were left out. Each relaxed hop was traced from end to end, in steps that move no atom by more than about 1 Å, so a short one may have no points but its ends and its top. No frequencies were calculated. Each energy is a single point on 30 k-points, with a search for lower electronic states, extrapolated from a smearing of 0.15 eV. There the program solves a few k-points and interpolates to the rest, and the search's trials take a coarser mesh. The other methods are such single points on r²SCAN's deciding structures, on 30 k-points, scaled to their own volume of Ir: PBEsol (330 eV, lengths × 0.9959) and RPBE (330 eV, lengths × 1.011). Lengths, charges and moments are r²SCAN's. A route is a chain of hops that carries Mo on without end, at least partly along the named direction, and its migration barrier is its highest point over that defect's lowest form. A guest and its vacancy or extra atom travel together, within about half the cell's width, so routes on which they part are left out. Each activation energy counts from the lowest state in its own cell, so where the boundary binds the mover it can have a higher one than the crystal and still carry more. An activation energy adds the cost of forming that defect from the lowest state of Mo in the same cell, with the host's atoms taken from or given to the perfect crystal.", "known_errors": "In random cases without a gap, a second search, twice as hard and on another potential, changed the easiest direction's value by 0.03 eV on average (2% of the mean value), and by over 0.1 eV in 4 of 32, and the other direction's by 0.02 eV on average (1% of the mean value), and by over 0.1 eV in 3 of 32. In tests, mostly of metals' grain boundaries, a new search in a cell of about twice the area changed the easiest direction's value by 0.15 eV on average (8% of the mean value), and by over 0.1 eV in 7 of 12, and the other direction's by 0.13 eV on average (6% of the mean value), and by over 0.1 eV in 3 of 11. One ordered boundary or interface at 0 K isn't a real one, which is more disordered and has many routes.", "lab_check": "This sort missed its lab check, of activation energies in metals. Differences between guests in one metal were off by 0.41 eV, or 148% of their measured size. Differences between metals' self-diffusion were off by 0.50 eV, or 54% of their measured size. Most guests' measurements are of the triple product, which includes segregation, and were compared with the route's top over the guest in the perfect crystal. The median of three of our higher-energy boundaries stood for a polycrystal. Each was taken in its easiest direction, though a real polycrystal needs the harder ones too.", "clean_boundary": {"method": "r²SCAN", "crystal": "fcc", "sigma": 3, "disorientation_deg": 60.0, "excess_volume_A": 0.0, "work_of_separation_J_m2": 4.87, "roomiest_hole_radius_A": 1.93, "roomiest_hole_radius_in_the_bulk_A": 1.92, "repeat_in_coincidence_cells": 1, "found_by": "A search of 3,887 trials on interatomic potentials, ranked by the learned PET-MAD, varied the grains' slide, the boundary's number of atoms and its repeat, at the crystal's composition. r²SCAN relaxed the lowest candidates, and this is the lowest of those that ended soundly, or the simplest that ties with it."}, "in_the_perfect_crystal": [{"defect": "Mo on a site", "searched": {"PET-MAD": {"starts": 5, "forms": 1}, "r²SCAN": {"forms": 1}}, "forms": [{"form": "A", "Mo": {"neighbours_A": {"Ir": [2.7, 2.7, 2.7, 2.7, 2.7, 2.7, 2.7, 2.7, 2.7, 2.7, 2.7, 2.71]}, "next_atom_beyond_those_A": 3.84, "Voronoi_volume_A3": 14.0, "from_the_nearest_Ir_site_A": 0.0, "Bader_charge_e": 1.23}, "over_the_lowest_form_eV": {"r²SCAN": 0.0}}], "lowest_form_over_the_lowest_state_of_Mo_here_eV": {"r²SCAN": 0.0, "PBEsol": 0.0, "RPBE": 0.0}}, {"defect": "Mo in place of Ir, with one Ir vacancy", "searched": {"PET-MAD": {"starts": 20, "forms": 6, "paths": 12}, "r²SCAN": {"forms": 4, "paths": 2}}, "forms": [{"form": "A", "Mo": {"neighbours_A": {"Ir": [2.68, 2.68, 2.68, 2.68, 2.71, 2.71, 2.71, 2.72, 2.72, 2.72, 2.72, 2.76]}, "next_atom_beyond_those_A": 3.82, "Voronoi_volume_A3": 14.0, "from_the_nearest_Ir_site_A": 0.04, "Bader_charge_e": 1.24}, "emptiest_Ir_site_before_it_was_emptied": {"neighbours_A": {"Ir": [2.72, 2.72, 2.72, 2.72, 2.72, 2.72, 2.72, 2.72, 2.72, 2.72, 2.72, 2.72]}, "next_atom_beyond_those_A": 3.84, "Voronoi_volume_A3": 14.2}, "nearest_atom_to_that_site_now_A": 2.68, "Mo_to_that_A": 5.39, "over_the_lowest_form_eV": {"r²SCAN": 0.0}}, {"form": "B", "Mo": {"neighbours_A": {"Ir": [2.7, 2.7, 2.7, 2.7, 2.7, 2.7, 2.7, 2.71, 2.71, 2.71, 2.71, 2.71]}, "next_atom_beyond_those_A": 3.84, "Voronoi_volume_A3": 14.0, "from_the_nearest_Ir_site_A": 0.0, "Bader_charge_e": 1.23}, "emptiest_Ir_site_before_it_was_emptied": {"neighbours_A": {"Ir": [2.72, 2.72, 2.72, 2.72, 2.72, 2.72, 2.72, 2.72, 2.72, 2.72, 2.72, 2.72]}, "next_atom_beyond_those_A": 3.84, "Voronoi_volume_A3": 14.2}, "nearest_atom_to_that_site_now_A": 2.66, "Mo_to_that_A": 7.19, "over_the_lowest_form_eV": {"r²SCAN": 0.05}}, {"form": "C", "Mo": {"neighbours_A": {"Ir": [2.66, 2.66, 2.66, 2.66, 2.69, 2.69, 2.71, 2.73, 2.73, 2.73, 2.73]}, "next_atom_beyond_those_A": 3.77, "Voronoi_volume_A3": 15.0, "from_the_nearest_Ir_site_A": 0.05, "Bader_charge_e": 1.23}, "emptiest_Ir_site_before_it_was_emptied": {"neighbours_A": {"Ir": [2.72, 2.72, 2.72, 2.72, 2.72, 2.72, 2.72, 2.72, 2.72, 2.72, 2.72, 2.72]}, "next_atom_beyond_those_A": 3.84, "Voronoi_volume_A3": 14.2}, "nearest_atom_to_that_site_now_A": 2.67, "Mo_to_that_A": 2.67, "over_the_lowest_form_eV": {"r²SCAN": 0.25}}], "lowest_form_over_the_lowest_state_of_Mo_here_eV": {"r²SCAN": 1.59, "PBEsol": 1.84, "RPBE": 1.51}, "main_hops": [{"hop": 1, "between_forms": ["C", "C"], "atoms_that_move_A": [["Mo", 2.61]], "Mo_at_the_top": {"neighbours_A": {"Ir": [2.46, 2.46, 2.46, 2.46, 2.94, 2.95, 2.95, 2.95]}, "next_atom_beyond_those_A": 3.58, "Voronoi_volume_A3": 17.7, "Bader_charge_e": 1.22, "moment_muB": 0.59}, "top_over_its_two_ends_eV": {"r²SCAN": [2.79, 2.79]}, "top_over_the_lowest_form_eV": {"r²SCAN": 3.04}}], "lowest_route_in_any_direction": {"hops_in_a_repeat": 5, "repeat_A": 2.72, "highest_hop": 1, "migration_barrier_eV": {"r²SCAN": 3.04, "PBEsol": 3.13, "RPBE": 2.86}}}, {"defect": "Mo as an interstitial, or on a site beside an interstitial Ir atom", "not_calculated": "The learned potential put this defect's forms, and any routes that it found, over 1 eV above another's."}], "at_the_boundary": [{"defect": "Mo on a site", "searched": {"PET-MAD": {"starts": 15, "forms": 3}, "r²SCAN": {"forms": 3}}, "forms": [{"form": "A", "Mo": {"height_A": 2.2, "neighbours_A": {"Ir": [2.7, 2.7, 2.7, 2.7, 2.7, 2.7, 2.7, 2.7, 2.7, 2.72, 2.72, 2.72]}, "next_atom_beyond_those_A": 3.84, "Voronoi_volume_A3": 14.0, "from_the_nearest_Ir_site_A": 0.03, "Bader_charge_e": 1.23}, "over_the_lowest_form_eV": {"r²SCAN": 0.0}}], "lowest_form_over_the_lowest_state_of_Mo_here_eV": {"r²SCAN": 0.0, "PBEsol": 0.0, "RPBE": 0.0}}, {"defect": "Mo in place of Ir, with one Ir vacancy", "searched": {"PET-MAD": {"starts": 59, "forms": 27, "paths": 27}, "r²SCAN": {"forms": 4, "paths": 3, "further_tops_looked_at": 2}}, "forms": [{"form": "A", "Mo": {"height_A": 0.0, "neighbours_A": {"Ir": [2.68, 2.68, 2.69, 2.69, 2.69, 2.69, 2.73, 2.73, 2.73, 2.75, 2.75, 2.75]}, "next_atom_beyond_those_A": 3.85, "Voronoi_volume_A3": 14.1, "from_the_nearest_Ir_site_A": 0.0, "Bader_charge_e": 1.24}, "emptiest_Ir_site_before_it_was_emptied": {"height_A": 0.0, "neighbours_A": {"Ir": [2.72, 2.72, 2.72, 2.72, 2.72, 2.72, 2.73, 2.73, 2.73, 2.73, 2.73, 2.73]}, "next_atom_beyond_those_A": 3.85, "Voronoi_volume_A3": 14.3}, "nearest_atom_to_that_site_now_A": 2.68, "Mo_to_that_A": 5.44, "over_the_lowest_form_eV": {"r²SCAN": 0.0}}, {"form": "B", "Mo": {"height_A": 0.0, "neighbours_A": {"Ir": [2.66, 2.66, 2.68, 2.68, 2.68, 2.68, 2.71, 2.71, 2.73, 2.74, 2.75]}, "next_atom_beyond_those_A": 3.78, "Voronoi_volume_A3": 15.0, "from_the_nearest_Ir_site_A": 0.05, "Bader_charge_e": 1.21}, "emptiest_Ir_site_before_it_was_emptied": {"height_A": 0.0, "neighbours_A": {"Ir": [2.72, 2.72, 2.72, 2.72, 2.72, 2.72, 2.73, 2.73, 2.73, 2.73, 2.73, 2.73]}, "next_atom_beyond_those_A": 3.85, "Voronoi_volume_A3": 14.3}, "nearest_atom_to_that_site_now_A": 2.67, "Mo_to_that_A": 2.67, "over_the_lowest_form_eV": {"r²SCAN": 0.35}}], "lowest_form_over_the_lowest_state_of_Mo_here_eV": {"r²SCAN": 1.16, "PBEsol": 1.42, "RPBE": 1.12}, "main_hops": [{"hop": 1, "between_forms": ["B", "one that isn't listed"], "atoms_that_move_A": [["Ir", 2.68]], "Ir_at_the_top": {"height_A": 0.0, "neighbours_A": {"Ir": [2.42, 2.49, 2.49, 2.53, 2.84, 2.84, 2.88, 2.88]}, "next_atom_beyond_those_A": 3.44, "Voronoi_volume_A3": 17.4, "Bader_charge_e": 0.07}, "top_over_the_lowest_form_eV": {"r²SCAN": 2.68}}, {"hop": 2, "between_forms": ["B", "B"], "atoms_that_move_A": [["Mo", 2.62]], "Mo_at_the_top": {"height_A": 0.0, "neighbours_A": {"Ir": [2.4, 2.48, 2.48, 2.53, 2.85, 2.86, 2.86, 2.87]}, "next_atom_beyond_those_A": 3.47, "Voronoi_volume_A3": 17.3, "Bader_charge_e": 1.24}, "top_over_its_two_ends_eV": {"r²SCAN": [2.33, 2.33]}, "top_over_the_lowest_form_eV": {"r²SCAN": 2.68}}], "lowest_route_along_[1-10]": {"hops_in_a_repeat": 7, "repeat_A": {"[1-10]": 2.72, "[11-2]": 0.0}, "highest_hop": 2, "migration_barrier_eV": {"r²SCAN": 2.68, "PBEsol": 2.77, "RPBE": 2.52}}, "lowest_route_along_[11-2]": {"hops_in_a_repeat": 7, "repeat_A": {"[1-10]": 1.36, "[11-2]": 2.36}, "highest_hop": 2, "migration_barrier_eV": {"r²SCAN": 2.68, "PBEsol": 2.77, "RPBE": 2.52}}}, {"defect": "Mo as an interstitial, or on a site beside an interstitial Ir atom", "not_calculated": "The learned potential put this defect's forms, and any routes that it found, over 1 eV above another's."}], "result": {"in the perfect crystal": {"carried_in_r²SCAN_by": "Mo in place of Ir, with one Ir vacancy", "activation_energy_eV": {"r²SCAN": 4.63, "PBEsol": 4.96, "RPBE": 4.37}}, "along [1-10]": {"carried_in_r²SCAN_by": "Mo in place of Ir, with one Ir vacancy", "activation_energy_eV": {"r²SCAN": 3.84, "PBEsol": 4.19, "RPBE": 3.65}}, "along [11-2]": {"carried_in_r²SCAN_by": "Mo in place of Ir, with one Ir vacancy", "activation_energy_eV": {"r²SCAN": 3.84, "PBEsol": 4.19, "RPBE": 3.65}}, "segregation_energy_eV_negative_if_bound": {"r²SCAN": -0.08, "PBEsol": -0.08, "RPBE": -0.07}, "easiest_top_over_the_lowest_state_in_the_perfect_crystal_eV": {"r²SCAN": 3.76, "PBEsol": 4.11, "RPBE": 3.58}, "easiest_direction_less_the_perfect_crystal_eV": {"r²SCAN": -0.79, "PBEsol": -0.77, "RPBE": -0.73}, "agreement": "The methods agree on the sign. In r²SCAN, PBEsol and RPBE the activation energy is lower along the boundary. They span 0.06 eV, or 8% of the largest.", "with_the_segregation_energy_counted": {"about": "That difference plus the segregation energy is the change in the activation energy of the flux of Mo, while it's dilute and in equilibrium with the perfect crystal. A strongly bound one soon fills its sites, and then gains less.", "easiest_direction_less_the_perfect_crystal_eV": {"r²SCAN": -0.87, "PBEsol": -0.85, "RPBE": -0.8}, "agreement": "The methods agree on the sign. In r²SCAN, PBEsol and RPBE that flux has a lower activation energy along the boundary. They span 0.07 eV, or 8% of the largest."}, "log10_rates": {"about": "The common logarithm of (kT/h) exp(−E/kT), per second, with that activation energy as E. The prefactor is assumed, and entropies and correlation are left out, so it may be off by a few powers of ten.", "at_100_C": {"easiest direction": {"r²SCAN": -39.0, "PBEsol": -43.7, "RPBE": -36.4, "spread": 7.3}, "perfect crystal": {"r²SCAN": -49.6, "PBEsol": -54.1, "RPBE": -46.1, "spread": 8.0}}, "at_400_C": {"easiest direction": {"r²SCAN": -15.6, "PBEsol": -18.2, "RPBE": -14.2, "spread": 4.0}, "perfect crystal": {"r²SCAN": -21.5, "PBEsol": -24.0, "RPBE": -19.6, "spread": 4.4}}}}, "structures": {"of": "Mo in place of Ir, with one Ir vacancy, at the boundary, relaxed in r²SCAN", "cell_A": [[8.1564, -4.7091, 0.0], [8.1564, 4.7091, 0.0], [0.0, 0.0, 26.646]], "boundary_at_z_A": 13.32, "symbols": "Ir Ir Ir Ir Ir Ir Ir Ir Ir Ir Ir Ir Ir Ir Ir Ir Ir Ir Ir Ir Ir Ir Ir Ir Ir Ir Ir Ir Ir Ir Ir Ir Ir Ir Ir Ir Ir Ir Ir Ir Ir Ir Ir Ir Ir Ir Ir Ir Ir Ir Ir Ir Ir Ir Ir Ir Ir Ir Ir Ir Ir Ir Ir Ir Ir Ir Ir Ir Ir Ir Ir Ir Ir Ir Ir Ir Ir Ir Ir Ir Ir Ir Ir Ir Ir Ir Ir Ir Ir Ir Ir Ir Ir Ir Ir Ir Ir Ir Ir Ir Ir Ir Ir Ir Ir Ir Ir Ir Ir Ir Ir Ir Ir Ir Ir Ir Ir Ir Ir Ir Ir Ir Ir Ir Ir Ir Ir Ir Ir Ir Ir Ir Ir Ir Ir Ir Ir Ir Ir Ir Ir Ir Mo", "lowest_form_A": [[0.68, 1.18, 0.0], [3.4, 1.18, 0.0], [4.76, 3.53, 0.0], [4.76, -1.18, 0.0], [6.12, 1.18, 0.0], [7.48, 3.53, 0.0], [7.48, -1.18, 0.0], [8.84, 1.18, 0.0], [10.2, 3.53, 0.0], [10.2, -1.18, 0.0], [11.56, 1.18, 0.0], [14.27, 1.18, 0.0], [2.04, 0.39, 2.23], [2.04, 1.96, 4.45], [0.68, 1.18, 6.68], [2.04, 0.4, 8.9], [2.03, 1.96, 11.14], [2.03, 1.96, 15.51], [2.04, 0.4, 17.74], [0.68, 1.18, 19.97], [2.04, 1.96, 22.2], [2.04, 0.39, 24.41], [4.76, 0.39, 2.23], [4.76, 1.96, 4.44], [3.4, 1.18, 6.67], [4.76, 0.4, 8.9], [4.78, 1.96, 11.13], [3.44, 1.16, 13.32], [4.78, 1.96, 15.52], [4.76, 0.4, 17.75], [3.4, 1.18, 19.98], [4.76, 1.96, 22.2], [4.76, 0.39, 24.42], [6.12, 2.75, 2.23], [6.12, 4.32, 4.45], [4.76, 3.53, 6.66], [6.12, 2.74, 8.9], [6.12, 4.29, 11.12], [4.77, 3.51, 13.32], [6.12, 4.29, 15.53], [6.12, 2.74, 17.75], [4.76, 3.53, 19.98], [6.12, 4.32, 22.2], [6.12, 2.75, 24.42], [6.12, -1.96, 2.23], [6.12, -0.39, 4.44], [4.76, -1.18, 6.66], [6.1, -1.95, 8.88], [6.11, -0.37, 11.13], [4.77, -1.16, 13.32], [6.11, -0.37, 15.52], [6.11, -1.95, 17.77], [4.76, -1.18, 19.98], [6.12, -0.39, 22.2], [6.12, -1.96, 24.41], [7.48, 0.39, 2.23], [7.48, 1.96, 4.44], [6.12, 1.18, 6.67], [7.47, 0.39, 8.9], [7.46, 1.95, 11.13], [7.46, 1.95, 15.52], [7.47, 0.39, 17.75], [6.12, 1.18, 19.97], [7.48, 1.96, 22.2], [7.48, 0.39, 24.42], [8.84, 2.75, 2.23], [8.84, 4.32, 4.45], [7.48, 3.53, 6.67], [8.84, 2.73, 8.88], [8.84, 4.32, 11.14], [7.45, 3.51, 13.32], [8.84, 4.32, 15.51], [8.84, 2.73, 17.77], [7.48, 3.53, 19.98], [8.84, 4.32, 22.2], [8.84, 2.75, 24.41], [8.84, -1.96, 2.24], [8.84, -0.39, 4.45], [7.48, -1.18, 6.67], [8.83, -1.96, 8.91], [8.82, -0.38, 11.12], [7.47, -1.14, 13.32], [8.82, -0.38, 15.53], [8.83, -1.96, 17.74], [7.48, -1.18, 19.98], [8.84, -0.39, 22.2], [8.84, -1.96, 24.41], [10.2, 0.39, 2.23], [10.2, 1.96, 4.44], [8.84, 1.17, 6.66], [10.2, 0.39, 8.9], [10.19, 1.97, 11.11], [8.82, 1.18, 13.32], [10.19, 1.97, 15.54], [10.19, 0.39, 17.75], [8.84, 1.17, 19.98], [10.2, 1.96, 22.2], [10.2, 0.39, 24.41], [11.56, 2.75, 2.23], [11.56, 4.31, 4.45], [10.19, 3.53, 6.68], [11.56, 2.75, 8.9], [11.58, 4.33, 11.12], [10.2, 3.53, 13.32], [11.58, 4.32, 15.53], [11.56, 2.75, 17.75], [10.19, 3.53, 19.96], [11.56, 4.31, 22.2], [11.55, 2.75, 24.41], [11.56, -1.96, 2.23], [11.56, -0.39, 4.44], [10.2, -1.18, 6.68], [11.57, -1.96, 8.88], [11.55, -0.4, 11.1], [10.2, -1.17, 13.32], [11.55, -0.4, 15.54], [11.57, -1.96, 17.77], [10.2, -1.18, 19.96], [11.56, -0.39, 22.2], [11.55, -1.96, 24.41], [12.92, 0.39, 2.24], [12.92, 1.96, 4.44], [11.56, 1.18, 6.67], [12.92, 0.39, 8.9], [12.93, 1.97, 11.1], [11.56, 1.18, 13.32], [12.93, 1.96, 15.54], [12.92, 0.39, 17.75], [11.56, 1.18, 19.98], [12.92, 1.96, 22.2], [12.91, 0.39, 24.41], [15.63, 0.39, 2.23], [15.63, 1.96, 4.45], [14.28, 1.18, 6.68], [15.64, 0.39, 8.91], [15.64, 1.95, 11.14], [14.27, 1.17, 13.32], [15.64, 1.95, 15.51], [15.64, 0.39, 17.74], [14.28, 1.18, 19.96], [15.64, 1.96, 22.2], [15.63, 0.39, 24.41], [0.68, 1.18, 13.32]], "top_of_the_easiest_route_A": [[0.68, 1.18, 0.0], [3.4, 1.18, 0.0], [4.76, 3.53, 0.0], [4.76, -1.18, 0.0], [6.12, 1.18, 0.0], [7.48, 3.53, 0.0], [7.48, -1.18, 0.0], [8.84, 1.18, 0.0], [10.2, 3.53, 0.0], [10.2, -1.18, 0.0], [11.56, 1.18, 0.0], [14.27, 1.18, 0.0], [2.04, 0.39, 2.23], [2.04, 1.96, 4.44], [0.68, 1.17, 6.67], [2.04, 0.4, 8.89], [2.04, 2.02, 11.06], [2.04, 2.02, 15.59], [2.04, 0.4, 17.75], [0.68, 1.17, 19.98], [2.04, 1.96, 22.21], [2.04, 0.39, 24.42], [4.76, 0.39, 2.23], [4.76, 1.96, 4.44], [3.4, 1.17, 6.67], [4.75, 0.39, 8.91], [4.75, 1.97, 11.12], [4.75, 1.97, 15.52], [4.75, 0.39, 17.73], [3.4, 1.17, 19.98], [4.76, 1.96, 22.2], [4.76, 0.39, 24.41], [6.12, 2.75, 2.23], [6.12, 4.32, 4.44], [4.76, 3.53, 6.66], [6.12, 2.75, 8.89], [6.14, 4.33, 11.11], [4.76, 3.49, 13.32], [6.14, 4.33, 15.53], [6.12, 2.75, 17.75], [4.76, 3.53, 19.98], [6.12, 4.32, 22.2], [6.12, 2.75, 24.41], [6.12, -1.96, 2.23], [6.12, -0.39, 4.44], [4.76, -1.18, 6.68], [6.11, -1.96, 8.89], [6.1, -0.38, 11.11], [4.77, -1.16, 13.32], [6.1, -0.38, 15.53], [6.11, -1.96, 17.75], [4.76, -1.18, 19.97], [6.12, -0.39, 22.2], [6.12, -1.96, 24.41], [7.48, 0.39, 2.23], [7.48, 1.96, 4.44], [6.12, 1.17, 6.67], [7.47, 0.39, 8.9], [7.48, 1.98, 11.1], [6.11, 1.16, 13.32], [7.48, 1.98, 15.54], [7.47, 0.39, 17.75], [6.12, 1.17, 19.98], [7.48, 1.96, 22.2], [7.48, 0.39, 24.41], [8.84, 2.75, 2.23], [8.84, 4.32, 4.44], [7.47, 3.53, 6.68], [8.85, 2.74, 8.89], [8.85, 4.37, 11.18], [7.46, 3.55, 13.32], [8.85, 4.37, 15.46], [8.85, 2.74, 17.76], [7.47, 3.53, 19.97], [8.84, 4.32, 22.2], [8.84, 2.75, 24.41], [8.84, -1.96, 2.23], [8.84, -0.39, 4.44], [7.47, -1.18, 6.66], [8.82, -1.96, 8.86], [8.82, -0.4, 11.1], [7.48, -1.22, 13.32], [8.82, -0.4, 15.54], [8.82, -1.96, 17.78], [7.47, -1.18, 19.98], [8.84, -0.39, 22.2], [8.84, -1.96, 24.42], [10.2, 0.39, 2.23], [10.2, 1.96, 4.44], [8.84, 1.18, 6.67], [10.2, 0.38, 8.88], [10.2, 1.93, 11.08], [8.81, 1.14, 13.32], [10.2, 1.93, 15.56], [10.2, 0.38, 17.76], [8.84, 1.18, 19.97], [10.2, 1.96, 22.2], [10.2, 0.39, 24.41], [11.56, 2.75, 2.23], [11.56, 4.32, 4.44], [10.2, 3.53, 6.66], [11.54, 2.74, 8.89], [11.54, 4.37, 11.19], [10.2, 3.31, 13.32], [11.54, 4.37, 15.46], [11.54, 2.74, 17.76], [10.2, 3.53, 19.98], [11.56, 4.32, 22.2], [11.55, 2.75, 24.41], [11.56, -1.96, 2.23], [11.56, -0.39, 4.44], [10.2, -1.18, 6.65], [11.57, -1.96, 8.86], [11.57, -0.4, 11.1], [10.2, -1.18, 13.32], [11.58, -0.4, 15.54], [11.57, -1.96, 17.78], [10.2, -1.18, 19.99], [11.56, -0.39, 22.2], [11.56, -1.96, 24.42], [12.92, 0.39, 2.23], [12.92, 1.96, 4.44], [11.56, 1.18, 6.67], [12.92, 0.39, 8.9], [12.91, 1.98, 11.1], [11.58, 1.14, 13.32], [12.91, 1.98, 15.54], [12.92, 0.39, 17.75], [11.56, 1.18, 19.97], [12.92, 1.96, 22.2], [12.92, 0.39, 24.41], [15.63, 0.39, 2.23], [15.64, 1.96, 4.44], [14.28, 1.17, 6.67], [15.65, 0.39, 8.91], [15.64, 1.97, 11.12], [14.29, 1.16, 13.32], [15.64, 1.97, 15.52], [15.64, 0.39, 17.73], [14.28, 1.17, 19.98], [15.64, 1.96, 22.2], [15.63, 0.39, 24.41], [2.03, 1.0, 13.32]]}, "run_times": ["search for forms and paths on the learned potential PET-MAD, 13 runs (107 to 144 atoms): 2 to 2,182 s each on 8 vCPUs (AMD EPYC, Intel Xeon).", "search for forms and paths on the learned potential PET-MAD, 2 runs (143 to 145 atoms): 273 to 7,712 s each on 16 vCPUs (AMD EPYC).", "force constants on the learned potential PET-MAD, from which DFT's optimiser starts, 6 runs (143 to 144 atoms): 43 to 121 s each on 8 vCPUs (AMD EPYC, Intel Xeon).", "r²SCAN relaxations of forms, paths and saddles in the DFT code, 7 runs (143 to 144 atoms): 13 to 98 s each on one H100.", "r²SCAN single point, with a search for lower electronic states, in the DFT code, 10 runs (107 to 144 atoms): 45 to 93 s each on one H100.", "PBEsol stresses of the perfect crystal, for its lattice, in the DFT code (1 atoms): 5 s on 16 vCPUs (AMD EPYC).", "PBEsol single point, with a search for lower electronic states, in the DFT code, 4 runs (143 to 144 atoms): 27 to 36 s each on one H100.", "RPBE stresses of the perfect crystal, for its lattice, in the DFT code (1 atoms): 5 s on 16 vCPUs (AMD EPYC).", "RPBE single point, with a search for lower electronic states, in the DFT code, 4 runs (143 to 144 atoms): 26 to 29 s each on one H100.", "r²SCAN single point, with a search for lower electronic states, in the DFT code, 2 runs (108 to 144 atoms): 49 to 61 s each on one H200.", "PBEsol single point, with a search for lower electronic states, in the DFT code (144 atoms): 27 s on one H200.", "RPBE single point, with a search for lower electronic states, in the DFT code (144 atoms): 25 s on one H200.", "r²SCAN relaxations of forms, paths and saddles in the DFT code, 7 runs (107 to 108 atoms): 246 to 1,227 s each on 8 vCPUs (AMD EPYC, AMD EPYC 9755, Intel Xeon, Intel Xeon Platinum 8488C).", "PBEsol single point, with a search for lower electronic states, in the DFT code, 5 runs (107 to 108 atoms): 201 to 459 s each on 8 vCPUs (AMD EPYC, AMD EPYC 9755).", "RPBE single point, with a search for lower electronic states, in the DFT code, 5 runs (107 to 108 atoms): 217 to 468 s each on 8 vCPUs (AMD EPYC, AMD EPYC 9755, Intel Xeon)."]}